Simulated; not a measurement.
{"formula": "Fr2NaTbI6", "space_group": "Fm-3m", "property": "effective masses", "method": {"name": "r²SCAN+rVV10 without spin–orbit coupling or phonons, as the bare bands' conductivity masses, averaged over each edge's carriers at 300 K", "program": "Our DFT code and BoltzTraP2 26.3.1", "known_error": "We have no test with 4f electrons in the core, and in our tests against HSE06 with spin–orbit coupling, r²SCAN's mean masses were 8% off for the electrons of 12 semiconductors and 13% off for the holes of nine, which were mostly too light."}, "notes": ["The distance to the next band is the least at one k-point, among the states within 0.1 eV of the edge.", "Spin–orbit coupling on its heavy atoms can change the masses markedly.", "Real 4f levels, which are left out, can lie within the gap, and then take the place of a band edge.", "Spin–orbit coupling splits a degenerate valence top, and in our tests on nine cubic crystals made the holes' density-of-states mass 1.8 times lighter.", "The remaining notes are on the crystal's structure and ground state.", "Nearly all the compounds of Fr from which the hull is built are copies of like elements' compounds, so a missing competing phase is likelier than usual.", "Tb is calculated as trivalent, with its 4f electrons held in the core, so their moment and levels are left out. Its PAW file is pslibrary's, regenerated with an added f projector that was set by agreement with VASP.", "The gap in r²SCAN+rVV10 is usually too narrow, but the 4f levels that are left out, above all Pr's and Tb's, can really lie inside a wide gap, and make the real one narrower still.", "With spin–orbit coupling a gap in r²SCAN+rVV10 is usually too narrow, so it needn't be nearer the real one than the gap without.", "The ground state's values with spin–orbit coupling are our DFT code's without it, plus the changes that VASP finds in r²SCAN, since our DFT code can't add it with our PAW files that hold 4f electrons in the core."], "caution": "The crystal's structure or ground state is in some doubt; see the notes after the results.", "structure": {"cell": {"a": 12.147}, "sites": [["Fr", "8c", 0.25, 0.25, 0.25], ["Na", "4a", 0, 0, 0], ["Tb", "4b", 0.5, 0.5, 0.5], ["I", "24e", 0.2528, 0, 0]], "relaxed_in": "r²SCAN+rVV10", "starting_structure": "a guess, made by putting other elements into another crystal's structure, with its cell estimated from like compounds, by learned potentials and a fit to DFT's volumes"}, "values": {"electron_mass_mₑ": 1.3, "electron_density_of_states_mass_mₑ": 4.3, "effective_density_of_conduction_states_at_300_K_per_cm3": 2.2e+20, "conduction_bottom_at": "Γ", "distance_to_the_next_conduction_band_eV": 0.0, "hole_mass_mₑ": 1.3, "hole_density_of_states_mass_mₑ": 5.4, "effective_density_of_valence_states_at_300_K_per_cm3": 3.1e+20, "valence_top_at": "Γ", "distance_to_the_next_valence_band_eV": 0.0}, "ground_state": {"method": "r²SCAN+rVV10", "program": "our DFT code", "energy_above_hull_meV_per_atom": 4, "magnetic_order_without_4f_moments": "none"}, "notes_on_the_results": {"notes": ["Three bands meet at the conduction bottom, to within 5 meV.", "Three bands meet at the valence top, to within 5 meV.", "The remaining notes are on the crystal's structure and ground state.", "The ground state's band edges weren't searched for again with spin–orbit coupling, so its gap with that may be too wide."]}, "run_times": {"this_property": ["Our DFT code, r²SCAN+rVV10 single point with band energies, 2 runs (10 atoms, 3×3×3 k-mesh): 43 s (bands at 10 k-points) and 51 s (bands at 2 k-points) on 4 vCPUs (Intel Xeon).", "Our DFT code, r²SCAN+rVV10 single point with band energies, 5 runs (10 atoms, 3×3×3 k-mesh): from 16 s (bands at 43 k-points) to 78 s (bands at 320 k-points) on 16 vCPUs (Intel Xeon), summing to 4.1 min.", "BoltzTraP2, band interpolation and Boltzmann transport (10 atoms, 9 bands, 235 irreducible k-points): 8 s on 4 vCPUs (Intel Xeon).", "Together these used 72 vCPU-minutes."]}}